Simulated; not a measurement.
{"property": "energy of slip along a plane", "host": "InAs", "host_structure": "zinc-blende", "slip": "slip by 1/6[1 1 -2] on (1 1 1), in the glide set", "series": ["The slip by 1/6[1 1 -2] on (1 1 1), in the glide set in zinc-blende crystals", "Slip in zinc-blende InAs"], "definition": "It's the generalised stacking-fault energy: the excess over the perfect crystal, for each unit of area, as the crystal above a plane slips on that below. Its highest value is the unstable fault energy, and isn't a dislocation's Peierls barrier. On the straight path the atoms and the cell relax only along the normal. No atom relaxes along the vector, and the plane keeps its smallest cell, so a lower route may exist.", "method": "r²SCAN, with plane waves and PAW, in a leaning periodic cell of 12 atoms with no vacuum, and one slip plane in its 21 Å. The learned potential PET-MAD mapped 99 shifts, up to 0.9 Å to either side of the straight path. It found no route over 4% lower, and r²SCAN's top fell by under 2% when it was shaken and freed sideways. The plane waves faded out smoothly about a cutoff of 390 eV, with Gaussian smearing of 0.05 eV, and energies are taken to zero width. It was relaxed on 6×6×1 k-points, and its energy is on 11×11×1. The DFT code's search for lower electronic states ran on each final structure, and included magnetic ones. HSE06, PBEsol and LDA repeated the highest points and the end as single points on r²SCAN's structures, at 300, 300 and 300 eV. The structures were scaled by 0.996 for PBEsol and 0.986 for LDA, which brings the pure host to that functional's own volume. HSE06 took the coarser mesh, and its energies add r²SCAN's change from that to the finer one. There is no spin–orbit coupling, and no vibration or temperature. Neighbours are listed out to 3.23 Å, or to 1.22 times the nearest one's distance if that is more.", "known_errors": "The energy of slip hasn't been checked against measurements. Cells half as long again moved six curves' tops by 0.3% on average. A search on a wider grid, with about four times the points, found no lower unbroken path for any of 20 curves drawn at random.", "doubts": ["Some of these results are doubtful; see the notes after them."], "geometry_r2SCAN": {"vector_in_the_printed_cells_ang": [2.16, 1.247, 0.0], "its_length_ang": 2.494, "gap_between_the_atomic_planes_ang": 0.882}, "straight_path": {"highest_energy_mJ_per_m2": {"r2SCAN": 1044, "HSE06": 1054, "PBEsol": 1031, "LDA": 1094}, "its_share_of_the_vector": 0.5, "steepest_slope_r2SCAN_GPa": 13.57, "curve_r2SCAN": {"share_of_the_vector": [0.1, 0.2, 0.3, 0.4, 0.5, 0.6, 0.7, 0.8, 0.9, 1.0], "energy_mJ_per_m2": [170, 496, 790, 978, 1044, 987, 805, 517, 196], "restoring_stress_GPa": [11.69, 13.3, 9.9, 5.06, 0.17, -4.75, -9.63, -13.07, -11.5, 0.0], "expansion_along_the_normal_ang": [0.04, 0.13, 0.22, 0.28, 0.31, 0.29, 0.22, 0.14, 0.06, 0.02], "gap_on_the_mesh_eV": [0.82, 0.42, 0.15, 0.02, 0.05, 0.07, 0.17, 0.41, 0.79, 1.07], "shortest_distance_across_the_plane_ang": ["As–In 2.56", "As–In 2.52", "As–In 2.50", "As–In 2.50", "As–In 2.50", "As–In 2.50", "As–In 2.50", "As–In 2.52", "As–In 2.56", "As–In 2.65"]}, "at_the_highest_point_r2SCAN": {"on_the_coarser_mesh_mJ_per_m2": 1042, "nearest_inequivalent_atoms": [{"element": "As", "height_ang": -4.12, "neighbours_ang": "4 In at 2.645", "bader_charge_e": -0.83}, {"element": "In", "height_ang": -3.24, "neighbours_ang": "1 As at 2.613, 3 As at 2.646", "bader_charge_e": 0.87}, {"element": "As", "height_ang": -0.63, "neighbours_ang": "2 In at 2.497, 1 In at 2.613", "bader_charge_e": -0.87}, {"element": "In", "height_ang": 0.63, "neighbours_ang": "2 As at 2.497, 1 As at 2.616", "bader_charge_e": 0.82}, {"element": "As", "height_ang": 3.24, "neighbours_ang": "1 In at 2.616, 3 In at 2.646", "bader_charge_e": -0.84}, {"element": "In", "height_ang": 4.13, "neighbours_ang": "1 As at 2.637, 3 As at 2.646", "bader_charge_e": 0.85}], "cell_ang": [[4.32, 0.0, 0.0], [2.16, 3.741, 0.0], [1.08, 0.624, 21.475]], "atoms_ang": ["In 2.160 1.247 0.371", "As 2.160 1.247 3.010", "In 4.320 2.494 3.901", "As 4.320 2.494 6.542", "In 6.480 3.741 7.426", "As 6.480 3.741 10.038", "In 3.240 1.871 11.291", "As 3.240 1.871 13.906", "In 5.400 3.118 14.791", "As 5.400 3.118 17.428", "In 1.080 0.624 18.319", "As 1.080 0.624 20.957"]}}, "energy_at_the_straight_path's_end_mJ_per_m2": {"LDA": 38.8}, "perfect_crystal_r2SCAN": {"space_group": "F-43m (216)", "unstrained_cell_to_which_the_indices_refer": {"a_ang": 6.109, "b_ang": 6.109, "c_ang": 6.109, "alpha": 90.0, "beta": 90.0, "gamma": 90.0}, "bulk_modulus_at_fixed_shape_and_sites_GPa": 57, "unstrained_gap_eV": 0.09, "atoms": [{"element": "In", "neighbours_ang": "4 As at 2.645", "bader_charge_e": 0.84}, {"element": "As", "neighbours_ang": "4 In at 2.645", "bader_charge_e": -0.84}]}, "notes_on_the_results": {"doubts": ["In HSE06 the DFT code warned of gap_may_close. That is a numerical caution on a cell with little or no gap, and not a finding."]}, "run_times": ["r²SCAN relaxation of the perfect crystal, in the DFT code (2 atoms): 10 s on 8 vCPUs (AMD EPYC).", "a search of paths of slip on the learned potential PET-MAD (8 atoms): 16 s on 16 vCPUs (AMD EPYC).", "r²SCAN single points of the perfect crystal, in the DFT code (12 atoms): 19 s on 8 vCPUs (AMD EPYC).", "r²SCAN relaxations and single points along a slip, in the DFT code, 2 runs (12 atoms): 63 to 373 s each on 16 vCPUs (Intel Xeon).", "HSE06 single points on r²SCAN's structures, in the DFT code (12 atoms): 139 s on 16 vCPUs (Intel Xeon).", "PBEsol search for the perfect crystal's volume, in the DFT code (2 atoms): 4 s on 8 vCPUs (AMD EPYC).", "PBEsol single points on r²SCAN's structures, in the DFT code (12 atoms): 43 s on 16 vCPUs (Intel Xeon).", "LDA search for the perfect crystal's volume, in the DFT code (2 atoms): 4 s on 8 vCPUs (AMD EPYC).", "LDA single points on r²SCAN's structures, in the DFT code (12 atoms): 54 s on 16 vCPUs (Intel Xeon 6975P-C)."]}